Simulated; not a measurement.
{"formula": "SrGaPO", "space_group": "P6_3mc", "property": "phonon spectrum", "method": {"name": "harmonic phonons by finite displacements in r²SCAN", "program": "The DFT code for the forces and phonopy 4.13 for the interpolation, with our own scripts for the force constants and sums", "known_error": "In our tests of r²SCAN on insulators without moments, the highest optical frequency at Γ, without any longitudinal shift, was typically 1.3% from the measured one (91 crystals) and the entropy at 298 K 1.2% (62), with nine in ten within about 6 and 4%, but one soft polar mode was 30% too low."}, "notes": ["The force constants are from frozen waves at 8 distinct wavevectors, on a superlattice that is at least 15 Å across.", "The LO–TO splitting is from Born charges and ε∞ found by perturbation theory with r²SCAN.", "The sums over the modes are given whether or not the crystal survives to each temperature, and leave out anharmonicity and thermal expansion.", "An instability between the calculated wavevectors could be missed, as could a weak one to a uniform strain.", "The Debye temperature is that of a Debye spectrum with the same mean frequency, and can lie far from the usual one, which rests on the sound waves.", "The dispersion's lines are in the reciprocal axes of the conventional cell, and run from Γ up to the wave that doubles the primitive cell. A point with * is interpolated, which is least sure for the lowest branches, and can make a real mode imaginary. At ζ = 0 the longitudinal modes have their shift for that direction.", "The remaining notes are on the crystal's structure and ground state.", "The gap in r²SCAN is typically 20 to 30% too narrow, by our tests."], "values": {"has_imaginary_modes": false, "highest_frequency_cm-1": 656, "optical_frequencies_at_gamma_cm-1": [65, 65, 92, 92, 110, 110, 114, 158, 160, 286, 300, 306, 306, 307, 307, 342, 342, 344, 344, 582, 656], "frequencies_at_zone_boundary_cm-1": {"A": [41, 41, 41, 41, 69, 69, 104, 104, 104, 104, 187, 187, 298, 298, 307, 307, 307, 307, 343, 343, 343, 343, 656, 656], "M": [78, 79, 85, 87, 126, 128, 135, 136, 184, 187, 208, 216, 259, 262, 303, 303, 338, 339, 340, 342, 393, 406, 559, 560], "L": [82, 82, 83, 83, 131, 131, 132, 132, 187, 187, 210, 210, 261, 261, 303, 303, 340, 340, 340, 340, 400, 400, 559, 559]}, "dispersion_cm-1": {"(ζ, 0, 0)": {"ζ = 0": [0, 0, 0, 65, 65, 92, 92, 110, 112, 114, 158, 160, 286, 300, 306, 307, 307, 328, 342, 344, 344, 413, 582, 656], "ζ = 1/8*": [36, 37, 68, 69, 78, 93, 101, 115, 124, 133, 152, 160, 280, 282, 304, 307, 323, 334, 341, 344, 364, 415, 578, 629], "ζ = 1/4": [62, 71, 77, 79, 98, 115, 116, 125, 149, 168, 168, 174, 267, 269, 302, 305, 337, 341, 342, 342, 377, 418, 570, 590], "ζ = 3/8*": [72, 74, 86, 88, 115, 126, 129, 133, 176, 185, 196, 203, 259, 262, 301, 304, 339, 339, 341, 343, 386, 414, 562, 567], "ζ = 1/2": [78, 79, 85, 87, 126, 128, 135, 136, 184, 187, 208, 216, 259, 262, 303, 303, 338, 339, 340, 342, 393, 406, 559, 560]}, "(ζ, ζ, 0)": {"ζ = 0": [0, 0, 0, 65, 65, 92, 92, 110, 112, 114, 158, 160, 286, 300, 306, 307, 307, 328, 342, 344, 344, 413, 582, 656], "ζ = 1/6*": [69, 78, 84, 93, 100, 115, 131, 137, 153, 171, 173, 178, 262, 265, 309, 310, 331, 333, 346, 350, 379, 414, 567, 580], "ζ = 1/4": [71, 88, 109, 114, 117, 129, 151, 154, 174, 183, 193, 198, 250, 254, 314, 314, 330, 332, 352, 354, 386, 401, 558, 559], "ζ = 1/3*": [80, 80, 114, 124, 124, 135, 162, 162, 184, 184, 195, 198, 246, 246, 315, 316, 332, 332, 358, 358, 390, 390, 554, 555], "ζ = 1/2": [78, 79, 85, 87, 126, 128, 135, 136, 184, 187, 208, 216, 259, 262, 303, 303, 338, 339, 340, 342, 393, 406, 559, 560]}, "(0, 0, ζ)": {"ζ = 0": [0, 0, 0, 65, 65, 92, 92, 110, 110, 114, 158, 204, 296, 300, 306, 306, 307, 307, 342, 342, 344, 344, 656, 656], "ζ = 1/8*": [11, 11, 18, 63, 63, 94, 94, 110, 110, 110, 162, 203, 296, 300, 306, 306, 307, 307, 342, 342, 344, 344, 656, 656], "ζ = 1/4*": [21, 21, 35, 57, 57, 97, 97, 98, 109, 109, 170, 199, 297, 299, 306, 306, 307, 307, 342, 342, 344, 344, 656, 656], "ζ = 3/8*": [31, 31, 50, 50, 52, 84, 101, 101, 107, 107, 179, 194, 297, 299, 306, 306, 307, 307, 342, 342, 343, 343, 656, 656], "ζ = 1/2": [41, 41, 41, 41, 69, 69, 104, 104, 104, 104, 187, 187, 298, 298, 307, 307, 307, 307, 343, 343, 343, 343, 656, 656]}}, "density_of_states": {"bin_width_cm-1": 40, "percent_of_modes": [0, 8, 14, 13, 12, 2, 8, 9, 17, 6, 3, 0, 0, 3, 5, 1, 0]}, "mean_frequency_cm-1": 248, "mean_frequency_by_element_cm-1": {"Sr": 134, "Ga": 187, "P": 273, "O": 400}, "debye_temperature_of_the_mean_frequency_K": 477, "widest_gap_cm-1": 136, "branch_groups": [{"branches": 12, "range_cm-1": [0, 216], "kinetic_energy_percent": {"Sr": 47, "Ga": 37, "P": 11}}, {"branches": 10, "range_cm-1": [246, 418], "kinetic_energy_percent": {"P": 47, "O": 37, "Ga": 13}}, {"branches": 2, "range_cm-1": [554, 656], "kinetic_energy_percent": {"O": 87, "Ga": 13}}], "zero_point_energy_meV_per_atom": 46.2, "vibrational_free_energy_meV_per_atom": {"50 K": 46, "100 K": 43, "200 K": 29, "298 K": 6, "600 K": -106, "1000 K": -312}, "vibrational_entropy_J_per_K_mol_atoms": {"50 K": 2.4, "100 K": 8.1, "200 K": 18.7, "298 K": 26.8, "600 K": 42.9, "1000 K": 55.4}, "isochoric_heat_capacity_J_per_K_mol_atoms": {"50 K": 5.1, "100 K": 11.6, "200 K": 18.8, "298 K": 21.6, "600 K": 24.0, "1000 K": 24.6}, "isochoric_specific_heat_at_298_K_J_per_g_K": 0.423, "mean_on_site_force_constant_N_per_m": {"Sr": 116, "Ga": 195, "P": 148, "O": 168}, "rms_displacement_along_one_axis_at_298_K_Å": {"Sr": 0.093, "Ga": 0.085, "P": 0.083, "O": 0.093}, "rms_displacement_along_one_axis_at_0_K_Å": {"Sr": 0.042, "Ga": 0.041, "P": 0.049, "O": 0.058}, "rms_displacement_by_axis_at_298_K_Å": {"Sr": {"c": 0.109, "perpendicular to c": 0.085}, "Ga": {"c": 0.083, "perpendicular to c": 0.086}, "P": {"c": 0.09, "perpendicular to c": 0.079}, "O": {"c": 0.086, "perpendicular to c": 0.097}}}, "structure": {"cell": {"a": 3.932, "c": 11.705}, "sites": [["Sr", "2b", "1/3", "2/3", 0], ["Ga", "2a", 0, 0, 0.2289], ["P", "2b", "1/3", "2/3", 0.2979], ["O", "2a", 0, 0, 0.0703]], "relaxed_in": "r²SCAN", "starting_structure": "a guess, made by putting other elements into another crystal's structure, and relaxing or resizing it with learned potentials"}, "ground_state": {"method": "r²SCAN", "program": "dft", "energy_above_hull_meV_per_atom": 0, "magnetic_order": "none"}, "notes_on_the_results": {"notes": ["The optical frequencies at Γ are without the shift of the longitudinal modes, which takes none above the highest.", "The zone's boundary is listed only where a wave doubles the cell. The softest mode there has 44% of its kinetic energy on Sr, 34% on Ga and 14% on P, and moves the atoms mostly perpendicular to c."]}, "run_times": {"this_property": ["r²SCAN single point, 9 runs (8 atoms, 256 k-points): 13 to 33 s each on 4 vCPUs (AMD EPYC), summing to 4.1 min.", "r²SCAN single point, 51 runs: from 12 s (16 atoms, 128 k-points) to 48 s (32 atoms, 64 k-points) on 16 vCPUs (AMD EPYC), summing to 25 min.", "r²SCAN DFPT permittivity and Born charges with their ground state (8 atoms, 147 k-points, 980-point k-mesh for the density and further k-points of its own for the field's response): 45 s on 16 vCPUs (AMD EPYC).", "phonopy, phonon spectrum and thermal properties from given force constants (8 atoms): 2 s on 4 vCPUs (Intel Xeon).", "phonopy, phonon density of states from given force constants (8 atoms): 2 s on 4 vCPUs (Intel Xeon).", "phonopy, phonon dispersion from given force constants (8 atoms): 2 s on 4 vCPUs (Intel Xeon).", "Together these used 7.1 vCPU-hours."]}}